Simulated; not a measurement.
{"material": "amorphous Si₈₃Al₁₂Ta₅ oxide", "family": "silicate, aluminate and oxynitride glasses", "design": {"Al": 12, "Mg": 0, "Sr": 0, "La": 0, "Y": 0, "Sc": 0, "Ta": 5, "Ti": 0, "nitrogen": 0}, "nominal_atomic_percent": {"Si": 27.99, "Al": 4.05, "Ta": 1.69, "O": 66.27}, "method": "One small cell of this glass, which a learned potential quenched from the melt. r²SCAN in the DFT code relaxed the atoms without spin, in a cell whose volume the potential had set, and HSE06 was run on the result. A gap lies between a cell's highest filled and lowest empty levels at Γ, so tail and defect states count. The formation energy is from the elements' crystals and O₂ and N₂ molecules, with no correction. The quench is many orders of magnitude faster than any real melt's, and the glass has no hydrogen or pores, so a deposited film may be denser or lighter. This composition may crystallise or unmix when it is really melted.", "check_against_measurements": "None of these values has been checked against measurements.", "atoms_in_the_cell": {"Al": 3, "O": 53, "Si": 23, "Ta": 1}, "shows_crystalline_order": false, "formation_energy_ev_per_atom": -2.916, "r2scan_gap_ev": 4.131, "hse06_gap_ev": 5.37, "relaxation": {"converged": true, "steps": 7, "energy_change_ev": -0.093, "largest_force_left_ev_per_angstrom": 0.06}, "structure_from_the_learned_potential": {"cubic_cell_side_angstrom": 10.711, "positions_angstrom": {"Al": [[4.563, 7.677, 1.446], [4.415, 6.88, 6.357], [10.655, 8.29, 0.766]], "O": [[8.184, 1.037, 7.756], [8.451, 7.692, 3.213], [3.277, 4.5, 2.971], [9.345, 9.282, 6.686], [4.183, 6.904, 10.685], [0.417, 0.864, 4.446], [3.522, 6.007, 5.185], [0.045, 0.715, 7.074], [7.143, 10.64, 1.056], [8.68, 0.787, 5.429], [4.874, 8.399, 5.715], [3.226, 2.043, 3.904], [9.495, 3.49, 1.452], [9.803, 5.3, 3.427], [2.911, 0.603, 10.257], [5.796, 5.426, 6.81], [9.039, 3.415, 7.158], [0.965, 3.392, 3.003], [9.154, 9.269, 0.955], [6.433, 9.829, 7.167], [6.9, 3.001, 5.909], [6.041, 8.734, 1.678], [4.555, 6.734, 2.84], [8.937, 0.058, 3.057], [0.133, 7.462, 2.288], [6.586, 2.845, 8.412], [4.933, 0.851, 1.122], [4.355, 3.033, 6.082], [5.599, 9.743, 9.805], [2.803, 2.48, 1.372], [4.579, 2.803, 10.139], [3.877, 9.331, 1.004], [10.337, 7.409, 4.992], [5.895, 5.055, 9.509], [8.076, 5.574, 8.195], [9.29, 3.643, 9.676], [5.539, 4.682, 4.323], [10.658, 5.288, 8.236], [9.322, 2.681, 3.823], [7.114, 3.091, 0.262], [6.572, 7.575, 8.517], [0.529, 7.647, 7.516], [6.723, 9.66, 4.345], [2.473, 1.103, 6.176], [8.061, 9.735, 9.339], [1.15, 9.454, 5.766], [2.895, 8.81, 9.336], [1.222, 9.451, 0.569], [4.091, 6.866, 8.02], [10.363, 7.325, 10.049], [9.077, 1.223, 0.006], [1.969, 6.344, 9.382], [4.877, 0.443, 5.415]], "Si": [[8.732, 2.823, 0.215], [3.786, 1.65, 5.385], [9.919, 6.934, 3.476], [9.22, 0.202, 6.836], [6.652, 9.204, 8.662], [6.514, 5.956, 8.305], [1.088, 0.37, 5.856], [10.684, 8.408, 6.227], [9.285, 4.5, 8.326], [5.644, 4.016, 5.795], [8.449, 10.436, 0.049], [7.683, 2.509, 7.258], [3.327, 7.216, 9.371], [0.489, 6.696, 8.84], [10.105, 3.781, 2.923], [2.641, 9.748, 10.633], [3.79, 1.721, 0.359], [2.546, 3.085, 2.844], [5.53, 10.095, 0.707], [6.023, 3.448, 9.804], [5.702, 9.761, 5.683], [9.545, 1.127, 4.127], [4.196, 5.52, 3.804]], "Ta": [[7.698, 9.348, 2.768]]}}, "structure_relaxed_by_dft": {"cubic_cell_side_angstrom": 10.711, "positions_angstrom": {"Al": [[4.53, 7.68, 1.481], [4.366, 6.898, 6.367], [10.658, 8.299, 0.761]], "O": [[8.189, 1.029, 7.75], [8.483, 7.734, 3.2], [3.264, 4.525, 2.986], [9.346, 9.294, 6.635], [4.164, 6.92, 10.709], [0.408, 0.842, 4.447], [3.49, 5.998, 5.212], [0.048, 0.708, 7.055], [7.136, 10.606, 1.048], [8.673, 0.826, 5.428], [4.864, 8.397, 5.686], [3.233, 2.052, 3.904], [9.509, 3.471, 1.437], [9.81, 5.302, 3.39], [2.908, 0.624, 10.265], [5.765, 5.423, 6.829], [9.077, 3.392, 7.151], [0.975, 3.382, 2.977], [9.16, 9.281, 0.964], [6.399, 9.815, 7.19], [6.906, 3.021, 5.927], [6.007, 8.743, 1.722], [4.556, 6.756, 2.89], [8.929, 0.066, 3.068], [0.164, 7.446, 2.267], [6.632, 2.863, 8.419], [4.95, 0.856, 1.111], [4.358, 3.017, 6.084], [5.592, 9.701, 9.821], [2.849, 2.506, 1.37], [4.594, 2.796, 10.12], [3.857, 9.347, 1.006], [10.346, 7.402, 4.97], [5.921, 5.05, 9.528], [8.077, 5.544, 8.151], [9.259, 3.648, 9.666], [5.523, 4.684, 4.344], [10.663, 5.285, 8.247], [9.336, 2.695, 3.814], [7.109, 3.064, 0.277], [6.592, 7.549, 8.517], [0.505, 7.644, 7.512], [6.741, 9.653, 4.369], [2.494, 1.056, 6.162], [8.057, 9.709, 9.346], [1.155, 9.435, 5.759], [2.866, 8.825, 9.348], [1.212, 9.476, 0.579], [4.081, 6.926, 8.031], [10.362, 7.341, 10.044], [9.063, 1.21, 10.693], [1.961, 6.361, 9.382], [4.896, 0.445, 5.408]], "Si": [[8.727, 2.812, 0.202], [3.785, 1.648, 5.381], [9.952, 6.933, 3.454], [9.228, 0.206, 6.817], [6.644, 9.177, 8.679], [6.526, 5.934, 8.305], [1.093, 0.346, 5.851], [10.685, 8.399, 6.212], [9.299, 4.491, 8.308], [5.634, 4.013, 5.809], [8.442, 10.425, 0.05], [7.711, 2.515, 7.254], [3.309, 7.241, 9.387], [0.483, 6.7, 8.839], [10.119, 3.779, 2.899], [2.618, 9.771, 10.63], [3.809, 1.724, 0.353], [2.563, 3.097, 2.841], [5.494, 10.075, 0.721], [6.043, 3.441, 9.809], [5.696, 9.752, 5.69], [9.552, 1.14, 4.124], [4.182, 5.53, 3.835]], "Ta": [[7.693, 9.362, 2.768]]}}, "run_times": ["a learned potential's quench at 7 K/ps in LAMMPS, 4 melts to a run, 4 runs (398 to 403 atoms): 5,399 to 5,579 s each on 4 vCPUs (AMD EPYC).", "a learned potential's quench of 6 small cells in LAMMPS (80 atoms): 323 s on 4 vCPUs (AMD EPYC).", "r²SCAN relaxation, 6 runs (80 atoms): 31 to 54 s each on 16 vCPUs (AMD EPYC).", "r²SCAN single point, 6 runs (80 atoms): 6 to 23 s each on 16 vCPUs (AMD EPYC, Intel Xeon).", "HSE06 single point, 6 runs (80 atoms): 21 to 24 s each on 16 vCPUs (AMD EPYC, Intel Xeon)."]}